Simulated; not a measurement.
{"series": "The ideal strength of LiNbO3-type crystals in shear on (0 1 -1 2) along [0 1 -1 -1]", "what_changes": "the crystal", "about": "These values are gathered from the members' own records, and the series may have further members that aren't given here. A pair of members is compared in the methods that have both. The methods disagree on it if two put it in opposite orders, each by more than any stated margin, and it's otherwise too close to tell if one is within that margin. Signs are counted likewise. A percentage is null where the mean size is within the margin. Agreement between methods doesn't show that they're right.", "quantities": [{"quantity": "the peak stress, in GPa", "methods_and_checks": ["The ideal strength is the first peak of the true stress against the engineering strain, along a path that keeps the cell's periodicity and the symmetry that the load leaves. It is an upper bound for a crystal with no defects, and real ones usually fail far below it. Each functional followed its own path in VASP 6.6.1 (a patched build), but any value of HSE06's is an estimate from a single point. On the cases calculated so far, the main method missed its check against published measurements, most of them taken from abstracts or at second hand: a crystal's lowest limit in shear differed from the stress at an indenter's first pop-in by 38% (1.9 GPa) at the median of 22 crystals, and was the higher in 12, and the order was right in 83% of the pairs whose measurements differ by over 30%."], "members": [{"member": "LiNbO3-type LiNbO3", "note": "The functionals peak at very different strains, so they may not fail in the same way.", "r2SCAN": 10.1, "PBEsol": 9.41, "RPBE": 4.64, "HSE06": 9.49}, {"member": "LiNbO3-type LiTaO3", "r2SCAN": 10.9, "PBEsol": 9.87, "RPBE": 6.49, "HSE06": 10.6}], "agreement": {"margin": 0.2, "all methods": {"on_each_member's_sign": {"agree": 2, "disagree": 0}, "on_each_pair's_order": {"agree": 1, "disagree": 0}}, "PBEsol against r2SCAN": {"on_each_member's_sign": {"agree": 2, "disagree": 0}, "on_each_pair's_order": {"agree": 1, "disagree": 0}, "mean_difference": -0.86, "mean_absolute_difference_as_percent_of_the_mean_size": 8.2, "mean_absolute_difference_in_changes_between_members_as_percent_of_their_mean_size": 42.5}, "RPBE against r2SCAN": {"on_each_member's_sign": {"agree": 2, "disagree": 0}, "on_each_pair's_order": {"agree": 1, "disagree": 0}, "mean_difference": -4.94, "mean_absolute_difference_as_percent_of_the_mean_size": 47.0, "mean_absolute_difference_in_changes_between_members_as_percent_of_their_mean_size": 131.2}, "HSE06 against r2SCAN": {"on_each_member's_sign": {"agree": 2, "disagree": 0}, "on_each_pair's_order": {"agree": 1, "disagree": 0}, "mean_difference": -0.455, "mean_absolute_difference_as_percent_of_the_mean_size": 4.3, "mean_absolute_difference_in_changes_between_members_as_percent_of_their_mean_size": 38.7}}}, {"quantity": "the strain at the peak, in per cent", "methods_and_checks": ["The ideal strength is the first peak of the true stress against the engineering strain, along a path that keeps the cell's periodicity and the symmetry that the load leaves. It is an upper bound for a crystal with no defects, and real ones usually fail far below it. Each functional followed its own path in VASP 6.6.1 (a patched build), but any value of HSE06's is an estimate from a single point. On the cases calculated so far, the main method missed its check against published measurements, most of them taken from abstracts or at second hand: a crystal's lowest limit in shear differed from the stress at an indenter's first pop-in by 38% (1.9 GPa) at the median of 22 crystals, and was the higher in 12, and the order was right in 83% of the pairs whose measurements differ by over 30%."], "members": [{"member": "LiNbO3-type LiNbO3", "note": "The functionals peak at very different strains, so they may not fail in the same way.", "r2SCAN": 15.8, "PBEsol": 15.8, "RPBE": 8.4}, {"member": "LiNbO3-type LiTaO3", "r2SCAN": 14.9, "PBEsol": 14.9, "RPBE": 9.6}], "agreement": {"margin": 2.0, "all methods": {"on_each_member's_sign": {"agree": 2, "disagree": 0}, "on_each_pair's_order": {"agree": 0, "disagree": 0, "too_close_to_tell": 1}}, "PBEsol against r2SCAN": {"on_each_member's_sign": {"agree": 2, "disagree": 0}, "on_each_pair's_order": {"agree": 0, "disagree": 0, "too_close_to_tell": 1}, "mean_difference": 0.0, "mean_absolute_difference_as_percent_of_the_mean_size": 0.0, "mean_absolute_difference_in_changes_between_members_as_percent_of_their_mean_size": null}, "RPBE against r2SCAN": {"on_each_member's_sign": {"agree": 2, "disagree": 0}, "on_each_pair's_order": {"agree": 0, "disagree": 0, "too_close_to_tell": 1}, "mean_difference": -6.35, "mean_absolute_difference_as_percent_of_the_mean_size": 41.4, "mean_absolute_difference_in_changes_between_members_as_percent_of_their_mean_size": null}}}]}